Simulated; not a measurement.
{"formula": "Y5Sn3Ge", "space_group": "P6_3/mcm", "property": "Bader charges", "method": {"name": "r²SCAN, with Bader's analysis of the density", "program": "our DFT code", "known_error": "In our tests on over 100 crystals, our DFT code's and VASP's mean charges of an element differed by 0.01 e in the median, and by about 0.3 e at most, in perchlorates, where our DFT code's match a calculation with all the electrons."}, "notes": ["Sites are numbered by element in the order of the structure's list, and are given only where an element's atoms differ by 0.05 e or more.", "A Bader charge is not an oxidation state: in a salt it's usually smaller, and in an alloy it also counts how the atoms share the space.", "Our own script averages the atoms' charges, and gives any maximum of the density on a bond between two like atoms of a non-metal or metalloid to those atoms.", "Electrons between the atoms, as in an electride, count as an atom's unless the density has a maximum there.", "The values leave out spin–orbit coupling."], "structure": {"cell": {"a": 9.201, "c": 6.567}, "sites": [["Y", "4d", "1/3", "2/3", 0], ["Y", "6g", 0.2525, 0, 0.25], ["Sn", "6g", 0.6055, 0, 0.25], ["Ge", "2b", 0, 0, 0]], "relaxed_in": "r²SCAN", "starting_structure": "a guess, made by putting other elements into another crystal's structure, and relaxing or resizing it with learned potentials"}, "values": {"mean_charges_e": {"Y": 1.53, "Sn": -1.99, "Ge": -1.65}, "charges_of_unlike_sites_e": {"Y1": 1.43, "Y2": 1.59}, "mean_basin_volumes_Å3": {"Y": 17.8, "Sn": 41.2, "Ge": 28.2}}, "ground_state": {"method": "r²SCAN", "program": "our DFT code", "energy_above_hull_meV_per_atom": 13, "magnetic_order": "none"}, "run_times": {"this_property": ["Our DFT code, r²SCAN single point with Bader charges (18 atoms, 288 k-points): 19 s on 16 vCPUs (AMD EPYC)."]}}